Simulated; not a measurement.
{"property": "segregation of a dopant, solute or vacancy to a planar fault", "host": "BN", "host_structure": "zinc-blende", "fault": "intrinsic stacking fault on (1 1 1)", "guest": "Zn on a site of B, at a charge of −1", "series": ["Guests on sites of B at the intrinsic stacking fault on (1 1 1) in zinc-blende BN"], "definition": "A segregation energy is that of the cell with the guest at a site, less that with it at the reference, 10.7 Å from the fault's middle. A negative one means that the fault binds the guest. The cell has a uniform background of opposite charge, and no free carriers. The record is for this charge alone, which needn't be the stable one. The fault is polar: in r²SCAN an electron's potential energy steps by +0.083 eV across it, as the height rises towards the cation face. So a negative guest lies 0.083 eV higher anywhere above the fault, until free carriers screen the step. Its energies are shifted to count from the crystal on the other side, with the repeated cell's own field taken out. Every method takes r²SCAN's step, so they agree more than they otherwise would.", "method": "r²SCAN, with plane waves and PAW, in a fixed periodic cell of 264 sites, in which the faults lie 23 Å apart and the guest 8.8 Å from its images. The learned potential PET-MAD, which knows no charge, relaxed 24 starts, with the guest or its neighbours pushed off each site. r²SCAN relaxed every atom, from each ideal site, shaken and without symmetry. The plane waves faded out smoothly about a cutoff of 510 eV, with Gaussian smearing of 0.01 eV, and energies are taken to zero width. The k-mesh was 3×3×1, shifted off Γ. The DFT code's search for lower electronic states ran on each final structure, and included magnetic ones. HSE06 and PBEsol repeated the main sites as single points on r²SCAN's structures, at 480 and 480 eV. The structures were scaled by 0.999 for PBEsol, which brings the pure host to that functional's own volume. There is no spin–orbit coupling, and no vibration or temperature. Neighbours are listed out to 1.91 Å, or to 1.22 times the nearest one's distance if that is more.", "known_errors": "No segregation energy has been checked against a measurement. Wider or longer cells moved ten guests' energies by 0.003 eV (3%) on average, and at most by 0.019. A search with about three times the starts, and harder shakes, changed one of 32 cases drawn at random by over 0.01 eV: an interstitial H, by 0.08. None of those guests had a lone pair.", "segregation_energy_on_the_site_nearest_the_fault's_middle_eV": {"r2SCAN": -0.279, "HSE06": -0.284, "PBEsol": -0.247}, "agreement": "The methods agree on the sign. They span 0.037, or 14% of their mean size.", "sites": [{"height_ang": 0.26, "segregation_energy_eV": {"r2SCAN": -0.279, "HSE06": -0.284, "PBEsol": -0.247}, "r2SCAN": {"without_the_guest": {"stacking": "hexagonal", "neighbours_ang": "3 N at 1.566, 1 N at 1.574", "bader_charge_e": 2.26}, "neighbours_ang": "1 N at 1.815, 3 N at 1.830", "move_off_the_site_ang": 0.01, "bader_charge_e": 1.16, "gap_on_a_mesh_that_misses_the_band_edges_eV": 4.26}}, {"height_ang": -1.84, "segregation_energy_eV": {"r2SCAN": -0.139, "HSE06": -0.141, "PBEsol": -0.133}, "r2SCAN": {"without_the_guest": {"stacking": "hexagonal", "neighbours_ang": "3 N at 1.564, 1 N at 1.575", "bader_charge_e": 2.26}, "neighbours_ang": "4 N at 1.815", "move_off_the_site_ang": 0.01, "bader_charge_e": 1.14, "gap_on_a_mesh_that_misses_the_band_edges_eV": 4.3}}, {"height_ang": 2.36, "segregation_energy_eV": {"r2SCAN": -0.073}, "r2SCAN": {"without_the_guest": {"stacking": "cubic", "neighbours_ang": "4 N at 1.564", "bader_charge_e": 2.27}, "neighbours_ang": "1 N at 1.815, 3 N at 1.827", "move_off_the_site_ang": 0.0, "bader_charge_e": 1.16, "gap_on_a_mesh_that_misses_the_band_edges_eV": 4.24}}, {"height_ang": -3.93, "segregation_energy_eV": {"r2SCAN": 0.019}, "r2SCAN": {"without_the_guest": {"stacking": "cubic", "neighbours_ang": "4 N at 1.563", "bader_charge_e": 2.26}, "neighbours_ang": "4 N at 1.813", "move_off_the_site_ang": 0.0, "bader_charge_e": 1.14, "gap_on_a_mesh_that_misses_the_band_edges_eV": 4.35}}, {"height_ang": -10.18, "segregation_energy_eV": {"r2SCAN": 0.0}, "r2SCAN": {"without_the_guest": {"stacking": "cubic", "neighbours_ang": "4 N at 1.563", "bader_charge_e": 2.26}, "neighbours_ang": "4 N at 1.814", "move_off_the_site_ang": 0.0, "bader_charge_e": 1.14, "gap_on_a_mesh_that_misses_the_band_edges_eV": 4.58}}, {"height_ang": 10.7, "role": "the reference", "stands_at_eV": 0.082, "r2SCAN": {"without_the_guest": {"stacking": "cubic", "neighbours_ang": "4 N at 1.563", "bader_charge_e": 2.26}, "neighbours_ang": "4 N at 1.814", "move_off_the_site_ang": 0.0, "bader_charge_e": 1.14, "gap_on_a_mesh_that_misses_the_band_edges_eV": 4.55}}], "clean_fault_r2SCAN": {"energy_mJ_per_m2": 208, "expansion_along_the_normal_ang": 0.037, "volume_for_each_site_ang3": 5.89}, "perfect_crystal_r2SCAN": {"space_group": "F-43m (216)", "unstrained_cell_to_which_the_indices_refer": {"a_ang": 3.61, "b_ang": 3.61, "c_ang": 3.61, "alpha": 90.0, "beta": 90.0, "gamma": 90.0}, "bulk_modulus_at_fixed_shape_and_sites_GPa": 391, "unstrained_gap_eV": 5.0}, "structures_r2SCAN": {"about": "The atoms are those nearest the guest, in Å from it, with z along the fault's normal.", "cell_ang": [[7.657, -4.421, 0.0], [0.0, 8.842, 0.0], [0.0, 0.0, 22.962]], "at_a_height_of_0.26_ang": ["Zn 0.000 0.000 0.000", "N 0.000 0.000 1.815", "N -1.486 -0.858 -0.638", "N 0.000 1.715 -0.638", "N 1.486 -0.858 -0.638", "B 1.264 2.255 -0.042", "B 2.585 -0.033 -0.042", "B -1.321 -2.222 -0.042", "B 1.321 -2.222 -0.042", "B -2.585 -0.033 -0.042", "B -1.264 2.255 -0.042", "B -1.273 -0.735 2.134", "B 0.000 1.470 2.134", "B 1.273 -0.735 2.134", "B -1.320 -0.762 -2.132", "B 0.000 1.525 -2.132", "B 1.320 -0.762 -2.132", "N 0.000 0.000 -2.637"], "at_the_reference": ["Zn 0.000 0.000 0.000", "N 1.477 0.853 -0.618", "N 0.000 -1.705 -0.618", "N -1.477 0.853 -0.618", "N 0.000 0.000 1.815", "B -1.271 -0.734 2.127", "B 1.271 -0.734 2.127", "B 0.000 1.468 2.127", "B 1.319 2.223 -0.032", "B 2.585 0.031 -0.032", "B -1.265 -2.254 -0.032", "B 1.265 -2.254 -0.032", "B -2.585 0.031 -0.032", "B -1.319 2.223 -0.032", "B 1.317 0.760 -2.106", "B 0.000 -1.521 -2.106", "B -1.317 0.760 -2.106"]}, "run_times": ["r²SCAN relaxation of the perfect crystal, in the DFT code (2 atoms): 6 s on 8 vCPUs (AMD EPYC).", "r²SCAN relaxation of a fault, with single points of it and of the perfect crystal, in the DFT code, 2 runs (22 to 46 atoms): 34 to 106 s each on 16 vCPUs (AMD EPYC).", "a search of a guest's sites and forms on the learned potential PET-MAD (264 atoms): 241 s on 16 vCPUs (AMD EPYC).", "r²SCAN runs of the wide cell without a guest, in the DFT code, 2 runs (264 atoms): 30 to 66 s each on 16 vCPUs (AMD EPYC).", "r²SCAN relaxation and single point of a guest at one site, in the DFT code, 6 runs (264 atoms): 219 to 580 s each on 16 vCPUs (AMD EPYC, Intel Xeon).", "HSE06 single points on r²SCAN's structures, in the DFT code (264 atoms): 1,807 s on 32 vCPUs (Intel Xeon).", "PBEsol search for the perfect crystal's volume, in the DFT code (2 atoms): 4 s on 8 vCPUs (AMD EPYC).", "PBEsol single points on r²SCAN's structures, in the DFT code, 3 runs (264 atoms): 143 to 204 s each on 16 vCPUs (AMD EPYC 9755)."]}